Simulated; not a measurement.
{"material": "R-3m PtCoO₂(11-20) on P4₁2₁2 TeO₂(101)", "family": "metals on semiconductors and insulators", "design": {"substrate": "TeO2", "film": "PtCoO2", "fit": 1}, "method": "One abrupt interface between two stoichiometric slabs in vacuum, at 0 K, with the film strained to the substrate. Indices are on the axes of each space group's standard setting. Each crystal was relaxed beforehand in r²SCAN+rVV10 in VASP. The learned potential PET-MAD ranked its faces and endings, and with D3 chose the arrangement, and but for magnetic metals and some other magnets set the film's thinning and inner displacements and each slab's far face, which DFT holds as they are. r²SCAN+rVV10 in our DFT code (PAW, 480 eV, dipole correction) relaxed up to 6 Å on each side of the interface, and the same atoms of each slab alone, for up to three pairs of endings. The values are those of the pair with the highest work of separation less the cost of its two cuts, which is the potential's less what the bare slabs gain in DFT. Band edges are those of the unstrained bulk crystals in HSE06, plus any spin–orbit shift from r²SCAN in VASP, lined up by the atoms' potentials in each slab's middle, and followed to the interface along any field there.", "check_against_measurements": {"summary": "The barriers were compared with published measurements on 249 pairs, whatever face was measured and with a pair's two barriers related by its measured gap, and were 0.45 eV off for electrons and 0.53 for holes (root mean square), with the largest misses on wide gaps. Their differences between two substrates under one metal beat predicting none, though for electrons only narrowly without the gaps of over 5 eV, but those between two metals on one substrate didn't: they were 0.44 eV off against 0.38, though 70% of those measured at 0.2 eV or more had the right sign. The works were compared with those of 62 pairs, mostly from liquid drops on ceramics or glass and then raised by 28% (the median by which the solid metals' calculated surface energies exceed their liquids' measured surface tensions), and were 0.76 J/m² too high on average, most of all on nitrides, SiC and diamond, and their differences were worse than predicting none (1.04 against 0.54 J/m²). The dipole is unchecked. Where two metals' barriers were calculated to differ by 0.65 eV or more, the measured difference was typically a third of that, so a ranking of metals is the calculation's, and may not hold in real contacts. The 25 electron barriers that were calculated at 0.6 eV or less, with 1.5 eV or more for holes, were 0.5 eV too low on average. About a fifth of the library was added after this comparison: most of its magnets, ordered alloys and semimetals, every crystal of over 24 atoms, and those with Pr, Nd or a noble gas. Eleven electron barriers with those metals, seven of them Cr's, were then 0.77 eV off, or 0.43 without Cr on BN, which was 2.2 eV too low. Three more were stopped unfinished.", "properties": {"electron barrier": {"bar": "missed, with an error in a change of substrate of 0.63 eV, against a bar of 0.40 and 1.31 for predicting no change", "least_change_taken_as_resolved": "0.65 eV"}, "hole barrier": {"bar": "missed, with an error in a change of substrate of 0.80 eV, against a bar of 0.40 and 1.71 for predicting no change", "least_change_taken_as_resolved": "0.8 eV"}}, "failed": {"a barrier's change between two metals on one substrate": "an error of 0.44 eV, against a bar of 0.40 and 0.38 for predicting no change", "work of separation": "an error in a change of 1.04 J/m², against a bar of 0.45 and 0.54 for predicting no change"}}, "known_limit": "Against measurements of liquid metals on crystals with a gap, this method's works of separation did worse than predicting no change. They are those of ideal, clean faces, and can be many times the measured ones, above all on diamond, SiC and nitrides.", "warnings": ["Nothing tests how far the two crystals would react in time, or whether this interface could be grown. Other faces, endings or oxygen contents can give very different values."], "caution": "Some of these results are doubtful; see the notes after them.", "substrate": {"formula": "TeO2", "space_group": "P4_12_12", "lattice_lengths_A": [4.776, 4.776, 7.6], "face": "(101)", "cells_in_the_ending": 1, "outer_planes_before_relaxing": "TeO₂, TeO at 0.9 Å, O at 1.2 Å, TeO at 1.7 Å", "on_the_relaxed_bare_face": "each element's outermost atom lies at a depth of 0.0 Å for O and 0.1 Å for Te", "hse06_gap_eV": 4.13, "r2scan_rvv10_gap_without_spin_orbit_coupling_eV": 3.46, "spin_orbit_coupling_included": true, "bare_ionisation_energy_eV": 7.07, "bare_electron_affinity_eV": 2.94}, "film": {"formula": "PtCoO2", "space_group": "R-3m", "lattice_lengths_A": [2.815, 2.815, 17.819], "face": "(11-20)", "cells_in_the_ending": 1, "outer_planes_before_relaxing": "PtCoO₂, PtCoO₂ at 1.4 Å, PtCoO₂ at 2.8 Å", "on_the_relaxed_bare_face": "each element's outermost atom lies at a depth of 0.0 Å for O, 0.1 Å for Co and 0.2 Å for Pt", "note": "The lattice lengths are the unstrained crystal's, and the bare levels the strained film's.", "bare_work_function_eV": 4.81}, "fit": "3 cells of PtCoO₂(11-20) on 2 of TeO₂(101), with [1-100] along [010], in 85.7 Å² and 228 atoms; the film is strained by +0.8% and −2.1% in the plane and +0.9% along its normal", "values": {"electron_barrier_eV": 1.98, "hole_barrier_eV": 2.15, "work_of_separation_J_per_m2": 1.19, "shortest_distance_across_A": 1.82, "interface_dipole_eV": -0.11}, "standard_errors": {}, "definitions": {"electron_barrier_eV": "The substrate's conduction edge less the Fermi level.", "hole_barrier_eV": "The Fermi level less the substrate's valence edge.", "work_of_separation_J_per_m2": "The energy to part the interface into two relaxed slabs, with the film still strained.", "shortest_distance_across_A": "The shortest distance between an atom of the substrate and one of the film.", "interface_dipole_eV": "How far joining raises the film's levels against the substrate's, from where a common vacuum level puts them."}, "search": ["the learned potential PET-MAD, with D3's dispersion, relaxed 32 placings, and has a work of separation of 1.33 J/m² for this one", "TeO₂ ends, before relaxing and in one cell of its face, in TeO₂, TeO at 0.9 Å, O at 1.2 Å, TeO at 1.7 Å", "PtCoO₂ ends, before relaxing and in one cell of its face, in PtCoO₂, PtCoO₂ at 1.4 Å, PtCoO₂ at 2.8 Å"], "other_endings": [], "bonding": "shortest distance across 1.82 Å (Co–O, the film's atom first); contacts within 1.17 times their covalent radii and 0.7 Å of both atoms' shortest: Co–O 4.7 per nm² at 1.82–2.04 Å, Pt–O 1.2 per nm² at 2.12 Å, O–Te 2.3 per nm² at 2.15–2.36 Å, Pt–Te 4.7 per nm² at 2.69–2.91 Å", "structure": {"cell_A": [[4.776, 0.0, 0.0], [0.0, 17.952, 0.0], [0.0, 0.0, 46.08]], "symbols": "Te O O O Te O O Te O O O Te Te O O O Te O O Te O O O Te Te O O O Te O O Te O O O Te Te O O O Te O O Te O O O Te Te O O O Te O O Te O O O Te Te O O O Te O O Te O O O Te Te O O O Te O O Te O O O Te Te O O O Te O O Te O O O Te Te O O O Te O O Te O O O Te Te O O O Te O O Te O O O Te Co Pt O O Co Pt O O Co Pt O O Co Pt O O Co Pt O O Co Pt O O Co Pt O O Co Pt O O Co Pt O O Co Pt O O Co Pt O O Co Pt O O Co Pt O O Co Pt O O Co Pt O O Co Pt O O Co Pt O O Co Pt O O Co Pt O O Co Pt O O Co Pt O O Co Pt O O Co Pt O O Co Pt O O Co Pt O O Co Pt O O Co Pt O O", "substrate_atoms": 120, "positions_from_the_learned_potential_A": [[4.73, 7.47, 7.16], [0.72, 5.41, 7.31], [3.87, 0.23, 7.06], [4.03, 2.97, 7.56], [2.68, 1.7, 7.89], [3.37, 6.71, 8.24], [1.03, 8.15, 8.65], [0.17, 4.39, 8.79], [1.56, 3.12, 9.04], [1.62, 5.57, 9.94], [3.11, 1.05, 9.63], [2.27, 7.32, 9.93], [4.69, 1.4, 11.07], [0.66, 7.74, 11.24], [4.13, 3.18, 11.29], [3.63, 5.8, 11.79], [2.5, 4.29, 12.1], [3.54, 0.51, 12.3], [1.16, 1.86, 12.72], [0.11, 7.05, 12.92], [1.23, 5.57, 13.21], [1.73, 8.14, 13.73], [3.04, 3.69, 13.8], [2.28, 0.96, 13.93], [4.67, 3.95, 15.13], [0.66, 1.22, 15.26], [4.12, 5.74, 15.33], [3.62, 8.32, 15.85], [2.5, 6.83, 16.14], [3.54, 3.05, 16.34], [1.16, 4.4, 16.76], [0.11, 0.62, 16.97], [1.23, 8.11, 17.25], [1.73, 1.71, 17.78], [3.04, 6.23, 17.84], [2.28, 3.5, 17.98], [4.67, 6.49, 19.17], [0.66, 3.76, 19.31], [4.12, 8.29, 19.37], [3.62, 1.88, 19.9], [2.5, 0.4, 20.18], [3.54, 5.59, 20.39], [1.16, 6.94, 20.81], [0.16, 3.19, 21.05], [1.23, 1.63, 21.34], [1.76, 4.26, 21.8], [2.99, 8.75, 21.88], [2.31, 6.08, 22.03], [4.67, 0.05, 23.15], [0.67, 6.31, 23.3], [4.13, 1.78, 23.49], [3.24, 5.01, 24.24], [2.32, 3.06, 24.43], [3.85, 8.18, 24.53], [1.53, 1.12, 24.88], [0.03, 5.77, 25.01], [0.75, 3.97, 25.13], [2.8, 6.78, 26.4], [3.09, 2.9, 26.16], [2.86, 8.72, 26.43], [4.73, 16.44, 7.16], [0.72, 14.39, 7.31], [3.87, 9.21, 7.06], [4.03, 11.95, 7.56], [2.68, 10.67, 7.89], [3.37, 15.68, 8.24], [1.03, 17.13, 8.65], [0.17, 13.37, 8.79], [1.56, 12.1, 9.04], [1.62, 14.55, 9.94], [3.11, 10.03, 9.63], [2.27, 16.29, 9.93], [4.69, 10.37, 11.07], [0.66, 16.72, 11.24], [4.13, 12.16, 11.29], [3.63, 14.77, 11.79], [2.5, 13.27, 12.1], [3.54, 9.48, 12.3], [1.16, 10.84, 12.72], [0.11, 16.03, 12.92], [1.23, 14.54, 13.21], [1.73, 17.12, 13.73], [3.04, 12.67, 13.8], [2.28, 9.93, 13.93], [4.67, 12.93, 15.13], [0.66, 10.19, 15.26], [4.12, 14.72, 15.33], [3.62, 17.29, 15.85], [2.5, 15.81, 16.14], [3.54, 12.02, 16.34], [1.16, 13.38, 16.76], [0.11, 9.59, 16.97], [1.23, 17.08, 17.25], [1.73, 10.68, 17.78], [3.04, 15.21, 17.84], [2.28, 12.47, 17.98], [4.67, 15.47, 19.17], [0.66, 12.73, 19.31], [4.12, 17.26, 19.37], [3.62, 10.86, 19.9], [2.5, 9.37, 20.18], [3.54, 14.57, 20.39], [1.16, 15.92, 20.81], [0.07, 12.16, 21.02], [1.2, 10.68, 21.35], [1.74, 13.21, 21.8], [3.14, 17.71, 21.88], [2.25, 14.98, 22.1], [0.0, 9.15, 23.18], [1.0, 15.09, 23.78], [3.87, 10.85, 23.42], [3.73, 13.33, 24.38], [2.31, 11.65, 24.4], [3.53, 17.01, 24.37], [1.36, 9.86, 24.44], [0.11, 14.41, 25.39], [1.31, 13.07, 26.03], [1.35, 16.91, 26.36], [2.88, 11.1, 26.12], [2.8, 0.14, 25.99], [0.37, 17.88, 38.98], [3.55, 14.88, 38.85], [3.5, 12.92, 39.02], [3.61, 16.85, 39.02], [2.75, 17.88, 37.69], [1.16, 14.88, 37.64], [1.15, 12.89, 37.64], [1.18, 16.88, 37.64], [0.37, 17.87, 36.22], [3.55, 14.88, 36.16], [3.56, 12.87, 36.22], [3.54, 16.9, 36.22], [2.75, 17.87, 34.82], [1.16, 14.88, 34.78], [1.18, 12.87, 34.81], [1.15, 16.9, 34.81], [0.37, 17.87, 33.4], [3.55, 14.88, 33.4], [3.56, 12.86, 33.4], [3.54, 16.9, 33.4], [2.76, 17.87, 32.0], [1.16, 14.87, 32.0], [1.18, 12.86, 31.97], [1.16, 16.89, 32.0], [0.39, 17.86, 30.59], [3.56, 14.87, 30.62], [3.58, 12.86, 30.54], [3.56, 16.89, 30.6], [2.8, 17.86, 29.17], [1.2, 14.87, 29.15], [1.19, 12.87, 29.07], [1.21, 16.88, 29.19], [0.46, 17.83, 27.78], [3.6, 14.87, 27.89], [3.55, 12.94, 27.76], [3.65, 16.85, 27.83], [1.96, 11.89, 38.98], [0.37, 8.9, 38.85], [0.32, 6.94, 39.02], [0.42, 10.86, 39.02], [4.35, 11.89, 37.69], [2.75, 8.9, 37.64], [2.74, 6.9, 37.64], [2.77, 10.9, 37.64], [1.96, 11.89, 36.22], [0.36, 8.9, 36.16], [0.38, 6.88, 36.22], [0.36, 10.91, 36.22], [4.35, 11.89, 34.82], [2.75, 8.9, 34.78], [2.77, 6.88, 34.81], [2.74, 10.91, 34.81], [1.96, 11.89, 33.4], [0.36, 8.9, 33.4], [0.38, 6.88, 33.4], [0.35, 10.92, 33.4], [4.35, 11.89, 31.96], [2.75, 8.91, 32.0], [2.75, 6.89, 32.01], [2.74, 10.92, 31.96], [1.96, 11.9, 30.51], [0.36, 8.91, 30.62], [0.35, 6.9, 30.61], [0.35, 10.92, 30.54], [4.36, 11.89, 29.04], [2.72, 8.92, 29.19], [2.71, 6.9, 29.22], [2.74, 10.95, 29.04], [1.97, 11.97, 27.57], [0.35, 8.9, 27.83], [0.27, 6.89, 27.85], [0.42, 10.89, 27.72], [3.55, 5.91, 38.98], [1.96, 2.92, 38.85], [1.91, 0.95, 39.02], [2.01, 4.88, 39.02], [1.16, 5.91, 37.69], [4.35, 2.92, 37.64], [4.33, 0.92, 37.64], [4.36, 4.91, 37.64], [3.55, 5.91, 36.22], [1.96, 2.91, 36.16], [1.97, 0.9, 36.22], [1.95, 4.93, 36.22], [1.16, 5.9, 34.82], [4.34, 2.91, 34.78], [4.36, 0.9, 34.81], [4.34, 4.93, 34.81], [3.55, 5.9, 33.4], [1.96, 2.91, 33.4], [1.97, 0.89, 33.4], [1.94, 4.93, 33.4], [1.15, 5.91, 32.0], [4.33, 2.91, 32.02], [4.36, 0.9, 31.99], [4.33, 4.92, 32.0], [3.53, 5.91, 30.61], [1.95, 2.91, 30.62], [1.99, 0.9, 30.59], [1.93, 4.93, 30.6], [1.12, 5.91, 29.17], [4.38, 2.91, 29.23], [4.39, 0.89, 29.17], [4.33, 4.91, 29.21], [3.47, 5.9, 27.85], [1.98, 2.96, 27.95], [1.98, 0.95, 27.82], [1.93, 4.89, 27.86]], "relaxed_positions_A": [[4.73, 7.47, 7.16], [0.72, 5.41, 7.31], [3.87, 0.23, 7.06], [4.03, 2.97, 7.56], [2.68, 1.7, 7.89], [3.37, 6.71, 8.24], [1.03, 8.15, 8.65], [0.17, 4.39, 8.79], [1.56, 3.12, 9.04], [1.62, 5.57, 9.94], [3.11, 1.05, 9.63], [2.27, 7.32, 9.93], [4.69, 1.4, 11.07], [0.66, 7.74, 11.24], [4.13, 3.18, 11.29], [3.63, 5.8, 11.79], [2.5, 4.29, 12.1], [3.54, 0.51, 12.3], [1.16, 1.86, 12.72], [0.11, 7.05, 12.92], [1.23, 5.57, 13.21], [1.73, 8.14, 13.73], [3.04, 3.69, 13.8], [2.28, 0.96, 13.93], [4.67, 3.95, 15.13], [0.66, 1.22, 15.26], [4.12, 5.74, 15.33], [3.62, 8.32, 15.85], [2.5, 6.83, 16.14], [3.54, 3.05, 16.34], [1.16, 4.4, 16.76], [0.11, 0.62, 16.97], [1.23, 8.11, 17.25], [1.73, 1.71, 17.78], [3.04, 6.23, 17.84], [2.28, 3.5, 17.98], [4.67, 6.49, 19.17], [0.66, 3.76, 19.31], [4.12, 8.29, 19.37], [3.62, 1.88, 19.9], [2.5, 0.4, 20.18], [3.54, 5.59, 20.39], [1.16, 6.94, 20.81], [0.17, 3.19, 21.05], [1.23, 1.63, 21.34], [1.73, 4.28, 21.8], [2.98, 8.76, 21.87], [2.32, 6.1, 22.02], [4.64, 0.01, 23.15], [0.74, 6.37, 23.34], [4.15, 1.73, 23.52], [3.28, 5.05, 24.21], [2.38, 3.06, 24.41], [3.92, 8.2, 24.58], [1.6, 1.17, 24.88], [0.07, 5.73, 24.99], [0.75, 3.93, 25.01], [2.76, 6.81, 26.4], [3.11, 2.98, 26.15], [2.85, 8.72, 26.38], [4.73, 16.44, 7.16], [0.72, 14.39, 7.31], [3.87, 9.21, 7.06], [4.03, 11.95, 7.56], [2.68, 10.67, 7.89], [3.37, 15.68, 8.24], [1.03, 17.13, 8.65], [0.17, 13.37, 8.79], [1.56, 12.1, 9.04], [1.62, 14.55, 9.94], [3.11, 10.03, 9.63], [2.27, 16.29, 9.93], [4.69, 10.37, 11.07], [0.66, 16.72, 11.24], [4.13, 12.16, 11.29], [3.63, 14.77, 11.79], [2.5, 13.27, 12.1], [3.54, 9.48, 12.3], [1.16, 10.84, 12.72], [0.11, 16.03, 12.92], [1.23, 14.54, 13.21], [1.73, 17.12, 13.73], [3.04, 12.67, 13.8], [2.28, 9.93, 13.93], [4.67, 12.93, 15.13], [0.66, 10.19, 15.26], [4.12, 14.72, 15.33], [3.62, 17.29, 15.85], [2.5, 15.81, 16.14], [3.54, 12.02, 16.34], [1.16, 13.38, 16.76], [0.11, 9.59, 16.97], [1.23, 17.08, 17.25], [1.73, 10.68, 17.78], [3.04, 15.21, 17.84], [2.28, 12.47, 17.98], [4.67, 15.47, 19.17], [0.66, 12.73, 19.31], [4.12, 17.26, 19.37], [3.62, 10.86, 19.9], [2.5, 9.37, 20.18], [3.54, 14.57, 20.39], [1.16, 15.92, 20.81], [0.07, 12.16, 21.01], [1.19, 10.67, 21.35], [1.74, 13.21, 21.78], [3.13, 17.71, 21.88], [2.26, 14.97, 22.07], [0.03, 9.15, 23.19], [0.95, 15.08, 23.72], [3.9, 10.84, 23.43], [3.72, 13.32, 24.36], [2.34, 11.66, 24.38], [3.52, 17.0, 24.4], [1.39, 9.85, 24.4], [0.11, 14.42, 25.34], [1.32, 13.08, 25.98], [1.35, 16.96, 26.31], [2.88, 11.11, 26.1], [2.83, 0.17, 25.98], [0.37, 17.89, 38.97], [3.55, 14.89, 38.84], [3.5, 12.93, 39.01], [3.6, 16.86, 39.01], [2.75, 17.89, 37.69], [1.16, 14.89, 37.63], [1.15, 12.9, 37.63], [1.18, 16.89, 37.64], [0.36, 17.88, 36.21], [3.55, 14.89, 36.16], [3.56, 12.88, 36.21], [3.54, 16.91, 36.22], [2.75, 17.88, 34.81], [1.16, 14.89, 34.78], [1.17, 12.88, 34.8], [1.15, 16.91, 34.81], [0.36, 17.88, 33.4], [3.55, 14.89, 33.4], [3.56, 12.87, 33.4], [3.54, 16.91, 33.4], [2.76, 17.88, 31.99], [1.16, 14.88, 31.98], [1.18, 12.87, 31.96], [1.16, 16.89, 31.99], [0.39, 17.87, 30.57], [3.55, 14.88, 30.62], [3.57, 12.88, 30.53], [3.56, 16.89, 30.59], [2.8, 17.87, 29.16], [1.19, 14.88, 29.13], [1.19, 12.89, 29.06], [1.2, 16.89, 29.17], [0.45, 17.84, 27.75], [3.58, 14.88, 27.89], [3.57, 12.94, 27.71], [3.63, 16.86, 27.81], [1.96, 11.9, 38.97], [0.37, 8.91, 38.84], [0.31, 6.95, 39.01], [0.42, 10.87, 39.01], [4.34, 11.9, 37.69], [2.75, 8.91, 37.63], [2.74, 6.91, 37.63], [2.77, 10.91, 37.64], [1.96, 11.9, 36.21], [0.36, 8.91, 36.16], [0.38, 6.89, 36.21], [0.35, 10.92, 36.22], [4.34, 11.9, 34.81], [2.75, 8.91, 34.78], [2.77, 6.89, 34.8], [2.74, 10.92, 34.81], [1.96, 11.9, 33.4], [0.36, 8.91, 33.4], [0.38, 6.89, 33.4], [0.35, 10.93, 33.4], [4.35, 11.9, 31.95], [2.75, 8.92, 31.98], [2.75, 6.91, 32.0], [2.74, 10.92, 31.95], [1.96, 11.91, 30.5], [0.36, 8.92, 30.61], [0.35, 6.91, 30.6], [0.35, 10.93, 30.53], [4.36, 11.91, 29.02], [2.72, 8.93, 29.14], [2.71, 6.9, 29.2], [2.73, 10.96, 29.03], [1.98, 11.99, 27.56], [0.33, 8.93, 27.83], [0.25, 6.91, 27.84], [0.4, 10.92, 27.67], [3.55, 5.92, 38.97], [1.96, 2.93, 38.84], [1.91, 0.96, 39.01], [2.01, 4.89, 39.01], [1.16, 5.92, 37.69], [4.34, 2.92, 37.63], [4.33, 0.93, 37.63], [4.36, 4.92, 37.64], [3.55, 5.92, 36.21], [1.95, 2.92, 36.16], [1.97, 0.91, 36.21], [1.95, 4.94, 36.22], [1.16, 5.91, 34.81], [4.34, 2.92, 34.78], [4.36, 0.91, 34.8], [4.33, 4.94, 34.81], [3.55, 5.91, 33.4], [1.95, 2.92, 33.4], [1.97, 0.9, 33.4], [1.94, 4.94, 33.4], [1.15, 5.91, 31.99], [4.34, 2.92, 32.0], [4.36, 0.91, 31.98], [4.33, 4.93, 31.99], [3.53, 5.91, 30.59], [1.96, 2.92, 30.61], [1.98, 0.91, 30.58], [1.93, 4.93, 30.59], [1.11, 5.92, 29.15], [4.37, 2.91, 29.2], [4.39, 0.9, 29.14], [4.31, 4.91, 29.2], [3.45, 5.92, 27.83], [1.95, 2.98, 27.92], [1.98, 0.96, 27.8], [1.88, 4.91, 27.8]], "largest_force_eV_per_A": 0.065}, "notes_on_the_results": {"warnings": ["The joined cell has rearranged, moving an atom of O in TeO₂ by 1.3 Å, and another search could end elsewhere.", "The crystals have begun to react or mix, and the values include that. These atoms have lost at least half of their shortest bonds to their own crystal, and are bonded to the other: 2 O of TeO₂ (from Te to Co)."]}, "run_times": ["structure search with the learned potential PET-MAD and D3 (228 atoms): 686 s on 16 vCPUs (AMD EPYC).", "r²SCAN+rVV10 potentials and edges of a bulk crystal in our DFT code (12 atoms): 5 s on 16 vCPUs (AMD EPYC).", "HSE06 band edges of a bulk crystal in our DFT code (12 atoms): 10 s on 16 vCPUs (AMD EPYC).", "r²SCAN+rVV10 relaxation of a slab in our DFT code, 3 runs (108 to 228 atoms): 116 to 1,533 s each on 16 vCPUs (AMD EPYC, Intel Xeon).", "r²SCAN+rVV10 single point of a slab in our DFT code (228 atoms): 270 s on 60 vCPUs (AMD EPYC).", "r²SCAN+rVV10 single point of a slab in our DFT code, 2 runs (108 to 120 atoms): 107 to 184 s each on 16 vCPUs (AMD EPYC, Intel Xeon)."]}